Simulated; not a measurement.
{"title": "I dissolved in OsAl, between its sites and at its vacancies", "series": ["I in intermetallic compounds, at vacancies", "I in intermetallic compounds, between the sites", "Light impurities in OsAl, at Al vacancies", "Light impurities in OsAl, at Os vacancies", "Light impurities in OsAl, between the sites"], "method": "Plane-wave PAW DFT in VASP 6.6.1, in a neutral periodic cell of the ideal crystal, of fixed size, with no spin–orbit coupling. The supercells have no spin, though PBEsol tested the guest's main structures for a moment. The learned potentials PET-MAD-S 1.6 and PET-OMat-S 1.0 proposed structures and shaped the optimiser's steps, and give none of the values. r²SCAN relaxed them with quicker settings: a coarse 2×2×2 k-mesh, a smearing of 0.2 eV, a cutoff of 400 eV, and softer PAW datasets, some with fewer semicore shells. Those also gave the guest's force constants, by central differences with the host held still. Its final energies are single points at 500 eV, with the recommended or harder datasets, on a 5×5×5 mesh in the coarse mesh's density (Harris's energy), extrapolated from a smearing of 0.1 eV to none. For those each structure was given any symmetry that it had within 0.1 Å, and stretched to those datasets' lattice, which was relaxed at 800 eV. r²SCAN+rVV10, PBEsol and RPBE gave single points at those structures on the coarse mesh, stretched to each one's own lattice (for r²SCAN+rVV10 only to first order, by the pressure), and take r²SCAN's correction for the mesh and its force constants. Each relaxed its own gases and elements.", "search": "Each potential relaxed the guest from starts all over the crystal and within 2.8 Å of each vacancy, and shook the lowest forms. Forms with a neighbour of another element in the vacancy, and the guest at that neighbour's site, were also sought. r²SCAN screened the unlike low ones by single points, and relaxed the likeliest. A lower form can be missed, and the guest meets no other defect or guest. Twenty random cases were searched again, harder and from another seed but with the same potentials. They gave no lower interstitial, and one trap that was 0.04 eV lower. ", "definitions": "A solution energy is that of putting one guest atom in the crystal, in the lowest form found, and is positive where that costs energy. It's static unless it has the zero-point energies, of the guest and the gas alone. At a vacancy the guest may take the empty site or lie beside it, and the removed atom joins its own pure element (face-centred cubic Al; hexagonal close-packed Os), so those energies are lower in a crystal that is poor in that element, and the sites are not for one equilibrium. A binding energy is that gained when an interstitial guest meets a vacancy that is already there. A solubility is the guests per host atom in equilibrium with 1 bar of each named gas, for an ideal gas and guests that don't meet. Above about −2 it only says how far the guest's activity must fall for the solution to be dilute, and any compound that the guest forms with the host would cap it. Values at a temperature count the guest's own harmonic vibrations and its equivalent places, but not the host's vibrations, expansion, melting or changes of phase, which can be worth a decade or two. A relaxation volume is the defect's swelling of the crystal at a fixed shape: the rise in the cell's pressure times its volume, over the bulk modulus for an even scaling of the perfect crystal. A free crystal's can differ much where the crystal is anisotropic or its atoms shift under pressure, and a small one even in sign. The strain energy is roughly what the even swelling would release, and hasn't been taken off.", "known_errors": "We found no sound measurement for this sort of guest and host, so these values are unchecked. In tests, a still finer mesh moved solution and binding energies by up to 0.07 eV (6%) in eight cases, harder datasets at 600 eV by up to 0.04 eV (1%) in six, and a self-consistent density moved five solution energies by up to 0.03 eV (1%). Seventeen metals' vacancies were within 3% of a second program's. The fine mesh's own correction can be 0.6 eV (20 to 60%), so the other methods, which borrow it, aren't wholly independent. The cell's size wasn't tested. Relaxation volumes come from the coarse mesh, and were up to 12% off for five interstitials, and probably about 20% for copper's vacancy, though one doubtful test gave 50%.", "doubts": ["Some of these results are doubtful; see the notes after them."], "host": {"name": "OsAl", "structure": "CsCl type", "space_group": "Pm-3m (221)", "r²SCAN lattice constants, Å": [2.998, 2.998, 2.998], "r²SCAN bulk modulus, under a uniform stretch with no relaxation, GPa": 260, "supercell": "108 sites, about 13 Å or more from their images", "formation energy, eV per atom": {"r²SCAN": -0.48, "r²SCAN+rVV10": -0.46, "PBEsol": -0.37, "RPBE": -0.39}, "r²SCAN mean Bader charges, e": {"Os": -2.2, "Al": 2.2}}, "forms": {"as an interstitial": {"solution energy, eV": {"from I₂ gas": {"static": {"r²SCAN": 10.42, "r²SCAN+rVV10": 10.19, "PBEsol": 9.66, "RPBE": 10.18}, "with zero-point energies": {"r²SCAN": 10.45, "r²SCAN+rVV10": 10.22, "PBEsol": 9.69, "RPBE": 10.21}}, "from HI, leaving H₂": {"static": {"r²SCAN": 10.5, "r²SCAN+rVV10": 10.26, "PBEsol": 9.75, "RPBE": 10.22}, "with zero-point energies": {"r²SCAN": 10.52, "r²SCAN+rVV10": 10.28, "PBEsol": 9.77, "RPBE": 10.25}}}, "agreement": "r²SCAN, r²SCAN+rVV10, PBEsol and RPBE put the static solution energy from I₂ gas from 9.66 to 10.42 eV, a spread of 7% of r²SCAN's value.", "log₁₀ of the solubility in this form": {"under I₂": {"100 °C": {"r²SCAN": -145.6, "r²SCAN+rVV10": -142.5, "PBEsol": -135.4, "RPBE": -142.4}, "400 °C": {"r²SCAN": -82.7, "r²SCAN+rVV10": -81.0, "PBEsol": -77.0, "RPBE": -81.0}, "800 °C": {"r²SCAN": -53.5, "r²SCAN+rVV10": -52.4, "PBEsol": -49.9, "RPBE": -52.4}}, "under HI and H₂": {"100 °C": {"r²SCAN": -147.3, "r²SCAN+rVV10": -144.1, "PBEsol": -137.2, "RPBE": -143.6}, "400 °C": {"r²SCAN": -83.9, "r²SCAN+rVV10": -82.1, "PBEsol": -78.2, "RPBE": -81.8}, "800 °C": {"r²SCAN": -54.4, "r²SCAN+rVV10": -53.2, "PBEsol": -50.8, "RPBE": -53.1}}}, "r²SCAN's lowest form": {"form": "The guest is on a site of Al, 0.06 Å from its centre. Site with no atom of its own within 0.7 Å: Al (3.1 Å from the guest). An atom of Al (3.3 Å from the guest) lies off the sites, or shares one. An atom of Al (3.3 Å from the guest) lies off the sites, or shares one.", "guest's nearest atoms' distances, Å": {"Os": [2.56, 2.56, 2.58, 2.58, 2.59, 2.59, 2.7, 2.7], "Al": [3.05, 3.12, 3.12, 3.12, 3.12, 3.31, 3.31]}, "guest's Bader charge, e": 0.25, "guest's Bader volume, Å³": 15.4, "quanta of the guest's vibrations, meV": [22, 25, 27], "relaxation volume, Å³": 29.6, "strain energy of the fixed cell, eV": 0.49, "atoms around the guest (x y z from it, Å)": "Os -1.41 -1.41 1.61; Os 1.41 1.41 1.61; Os -1.50 -1.50 -1.45; Os 1.50 1.50 -1.45; Os -1.50 1.50 -1.48; Os 1.50 -1.50 -1.48; Os 1.67 -1.67 1.31; Os -1.67 1.67 1.31; Al 0.00 0.00 -3.05; Al -3.12 -0.03 0.04; Al -0.03 -3.12 0.04; Al 0.03 3.12 0.04; Al 3.12 0.03 0.04; Al 0.75 -0.75 3.14; Al -0.75 0.75 3.14"}}, "at the Al vacancy": {"lone vacancy's formation energy, eV": {"r²SCAN": 3.21, "r²SCAN+rVV10": 3.31, "PBEsol": 3.08, "RPBE": 2.86}, "solution energy, with the making of the vacancy, eV": {"from I₂ gas": {"static": {"r²SCAN": 4.86, "r²SCAN+rVV10": 4.55, "PBEsol": 4.07, "RPBE": 4.99}, "with zero-point energies": {"r²SCAN": 4.89, "r²SCAN+rVV10": 4.58, "PBEsol": 4.1, "RPBE": 5.02}}, "from HI, leaving H₂": {"static": {"r²SCAN": 4.94, "r²SCAN+rVV10": 4.62, "PBEsol": 4.15, "RPBE": 5.03}, "with zero-point energies": {"r²SCAN": 4.96, "r²SCAN+rVV10": 4.65, "PBEsol": 4.18, "RPBE": 5.06}}}, "binding energy, eV": {"static": {"r²SCAN": 8.77, "r²SCAN+rVV10": 8.94, "PBEsol": 8.67, "RPBE": 8.05}, "with zero-point energies": {"r²SCAN": 8.77, "r²SCAN+rVV10": 8.94, "PBEsol": 8.67, "RPBE": 8.05}}, "agreement": "r²SCAN, r²SCAN+rVV10, PBEsol and RPBE put the static binding energy from 8.05 to 8.94 eV, a spread of 10% of r²SCAN's value.", "log₁₀ of the vacancies per host atom that would trap half of the guests": {"100 °C": {"r²SCAN": -116.8, "r²SCAN+rVV10": -119.1, "PBEsol": -115.4, "RPBE": -107.0}, "400 °C": {"r²SCAN": -64.0, "r²SCAN+rVV10": -65.3, "PBEsol": -63.2, "RPBE": -58.6}, "800 °C": {"r²SCAN": -39.5, "r²SCAN+rVV10": -40.3, "PBEsol": -39.0, "RPBE": -36.1}}, "the lone vacancy, in r²SCAN": "Its lowest form found isn't the plain one. Site with no atom of its own within 0.7 Å: Os (2.6 Å from the emptied site). An atom of Os (0.3 Å from the emptied site) stands on a site of Al.", "in r²SCAN": {"form": "The guest is on a site of Al, 0.0 Å from its centre.", "guest's nearest atoms' distances, Å": {"Os": [2.6, 2.6, 2.6, 2.6, 2.6, 2.6, 2.6, 2.6], "Al": [3.1, 3.1, 3.1, 3.1, 3.1, 3.1]}, "guest's Bader charge, e": 0.22, "guest's Bader volume, Å³": 15.5, "quanta of the guest's vibrations, meV": [24, 24, 24], "relaxation volume, Å³": 6.7, "strain energy of the fixed cell, eV": 0.03, "atoms around the guest (x y z from it, Å)": "Os 1.50 -1.50 -1.50; Os -1.50 1.50 -1.50; Os 1.50 1.50 1.50; Os -1.50 -1.50 -1.50; Os 1.50 -1.50 1.50; Os -1.50 1.50 1.50; Os -1.50 -1.50 1.50; Os 1.50 1.50 -1.50; Al 0.00 -3.10 0.00; Al 0.00 0.00 3.10; Al -3.10 0.00 0.00; Al 0.00 0.00 -3.10; Al 3.10 0.00 0.00; Al 0.00 3.10 0.00"}}, "at the Os vacancy": {"lone vacancy's formation energy, eV": {"r²SCAN": 1.54, "r²SCAN+rVV10": 1.63, "PBEsol": 1.43, "RPBE": 1.3}, "solution energy, with the making of the vacancy, eV": {"from I₂ gas": {"static": {"r²SCAN": 4.5, "r²SCAN+rVV10": 4.23, "PBEsol": 3.81, "RPBE": 4.53}, "with zero-point energies": {"r²SCAN": 4.52, "r²SCAN+rVV10": 4.25, "PBEsol": 3.82, "RPBE": 4.55}}, "from HI, leaving H₂": {"static": {"r²SCAN": 4.58, "r²SCAN+rVV10": 4.3, "PBEsol": 3.89, "RPBE": 4.57}, "with zero-point energies": {"r²SCAN": 4.59, "r²SCAN+rVV10": 4.31, "PBEsol": 3.9, "RPBE": 4.59}}}, "binding energy, eV": {"static": {"r²SCAN": 7.46, "r²SCAN+rVV10": 7.59, "PBEsol": 7.29, "RPBE": 6.95}, "with zero-point energies": {"r²SCAN": 7.47, "r²SCAN+rVV10": 7.6, "PBEsol": 7.3, "RPBE": 6.96}}, "agreement": "r²SCAN, r²SCAN+rVV10, PBEsol and RPBE put the static binding energy from 6.95 to 7.59 eV, a spread of 9% of r²SCAN's value.", "log₁₀ of the vacancies per host atom that would trap half of the guests": {"100 °C": {"r²SCAN": -100.6, "r²SCAN+rVV10": -102.3, "PBEsol": -98.3, "RPBE": -93.7}, "400 °C": {"r²SCAN": -55.7, "r²SCAN+rVV10": -56.7, "PBEsol": -54.4, "RPBE": -51.9}, "800 °C": {"r²SCAN": -34.9, "r²SCAN+rVV10": -35.5, "PBEsol": -34.1, "RPBE": -32.5}}, "in r²SCAN": {"form": "The guest is on a site of Os, 0.0 Å from its centre.", "guest's nearest atoms' distances, Å": {"Al": [2.81, 2.81, 2.81, 2.81, 2.81, 2.81, 2.81, 2.81], "Os": [2.98, 2.98, 2.98, 2.98, 2.98, 2.98]}, "guest's Bader charge, e": -0.67, "guest's Bader volume, Å³": 22.1, "quanta of the guest's vibrations, meV": [15, 15, 15], "relaxation volume, Å³": 11.4, "strain energy of the fixed cell, eV": 0.07, "atoms around the guest (x y z from it, Å)": "Al -1.62 1.62 1.62; Al 1.62 -1.62 1.62; Al -1.62 -1.62 -1.62; Al -1.62 -1.62 1.62; Al 1.62 1.62 -1.62; Al 1.62 1.62 1.62; Al -1.62 1.62 -1.62; Al 1.62 -1.62 -1.62; Os 0.00 0.00 2.98; Os -2.98 0.00 0.00; Os 0.00 -2.98 0.00; Os 0.00 2.98 0.00; Os 0.00 0.00 -2.98; Os 2.98 0.00 0.00"}}}, "notes_on_the_results": {"doubts": ["In the lowest interstitial at least one of the host's atoms has left its own site, which may take a high barrier. The values assume that such an atom stays near, though it may go off altogether and leave the guest with a vacancy.", "The fixed cell holds 0.49 eV of strain with the lowest interstitial, and in a larger one its energy would probably be lower by half of that or more."]}, "run_times": ["a perfect crystal, relaxed in r²SCAN in VASP, 4 runs (1 to 2 atoms): 27 to 137 s each on 32 vCPUs (AMD EPYC).", "a perfect crystal, relaxed in PBEsol in VASP, 3 runs (1 to 2 atoms): 27 to 79 s each on 32 vCPUs (AMD EPYC).", "a perfect crystal, relaxed in RPBE in VASP, 3 runs (1 to 2 atoms): 27 to 114 s each on 32 vCPUs (AMD EPYC, Intel Xeon).", "a perfect crystal, relaxed in r²SCAN+rVV10 in VASP, 3 runs (1 to 2 atoms): 52 to 134 s each on 32 vCPUs (AMD EPYC, Intel Xeon).", "a reference gas, relaxed in r²SCAN in VASP, with its vibrations, 3 runs (2 atoms): 191 to 381 s each on 16 vCPUs (AMD EPYC, Intel Xeon).", "a reference gas, relaxed in PBEsol in VASP, with its vibrations, 3 runs (2 atoms): 65 to 195 s each on 16 vCPUs (AMD EPYC).", "a reference gas, relaxed in RPBE in VASP, with its vibrations, 3 runs (2 atoms): 65 to 102 s each on 16 vCPUs (AMD EPYC).", "a reference gas, relaxed in r²SCAN+rVV10 in VASP, with its vibrations, 3 runs (2 atoms): 435 to 550 s each on 16 vCPUs (AMD EPYC, Intel Xeon).", "single points in r²SCAN and r²SCAN+rVV10 in VASP, with Bader charges by critic2, and r²SCAN's levels on the fine mesh, 7 runs (107 to 109 atoms): 1,626 to 4,461 s each on 32 vCPUs (AMD EPYC, Intel Xeon).", "a PBEsol single point in VASP, on the coarse mesh, 7 runs (107 to 109 atoms): 424 to 880 s each on 16 vCPUs (AMD EPYC, Intel Xeon).", "a RPBE single point in VASP, on the coarse mesh, 7 runs (107 to 109 atoms): 427 to 735 s each on 16 vCPUs (AMD EPYC, Intel Xeon).", "a search for forms and paths with the learned potential PET-MAD-S 1.6, which only proposes structures (109 atoms): 2,523 s on 8 vCPUs (AMD EPYC).", "a search for forms and paths with the learned potential PET-OMat-S 1.0, which only proposes structures (109 atoms): 1,278 s on 8 vCPUs (Intel Xeon).", "the choice of the next runs, with any further paths from the learned potential PET-MAD-S 1.6, 9 runs: 6 to 31 s each on 4 vCPUs (AMD EPYC, Intel Xeon).", "a r²SCAN single point in VASP, to screen a proposed structure, 70 runs (107 to 109 atoms): 429 to 2,173 s each on 16 vCPUs (AMD EPYC, Intel Xeon).", "a r²SCAN relaxation in VASP, with the guest's force constants, 10 runs (108 to 109 atoms): 1,208 to 6,505 s each on 32 vCPUs (AMD EPYC, Intel Xeon).", "a r²SCAN search for a saddle in VASP, with the guest's force constants and a descent to its ends (109 atoms): 7,985 s on 32 vCPUs (AMD EPYC).", "PBEsol single points in VASP, with and without spin, 4 runs (108 to 109 atoms): 1,149 to 1,546 s each on 16 vCPUs (AMD EPYC).", "a search for single sites' forms with the learned potential PET-MAD-S 1.6, which only proposes structures, 2 runs (107 atoms): 229 to 394 s each on 4 vCPUs (AMD EPYC).", "a search for single sites' forms with the learned potential PET-OMat-S 1.0, which only proposes structures, 2 runs (107 atoms): 161 to 229 s each on 4 vCPUs (AMD EPYC).", "a r²SCAN relaxation in VASP, 2 runs (107 atoms): 870 to 976 s each on 32 vCPUs (AMD EPYC).", "a search for the guest's forms at a vacancy with the learned potential PET-MAD-S 1.6, which only proposes structures, 4 runs (108 atoms): 79 to 854 s each on 8 vCPUs (AMD EPYC, Intel Xeon).", "a search for the guest's forms at a vacancy with the learned potential PET-OMat-S 1.0, which only proposes structures, 2 runs (108 atoms): 119 to 230 s each on 8 vCPUs (AMD EPYC)."]}